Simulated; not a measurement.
{"formula": "Ti2Ni2GeSb", "space_group": "I-42d", "property": "orbital make-up of the electronic states", "method": {"name": "r²SCAN, with Löwdin's projections of the states", "program": "our DFT code", "known_error": "In our tests on 61 crystals, our DFT code and VASP agreed within 0.05 eV on a centre and 1 point on a share nine times in ten, but another choice of orbitals often changes a share by 10 to 60% of itself, and typically moves a centre by 0.1 eV, or by 0.3 for an early metal's d and 0.7 for a metal's p."}, "notes": ["Our DFT code projects the states on free atoms' orbitals, made orthogonal by Löwdin's method, and our own script averages over energy, so counts and shares are approximate.", "A shell's centre is the mean energy of the middle 80% of its filled states, over all its element's atoms, and its marks are the means around their 10% and 90% points. Its count includes its share of the bonds, so a formally empty shell has one too.", "Energies are from the Fermi level, and states are counted down to −12 eV, or −17 for Ti 3d, Ge 4s, Ge 4p, Sb 5s and Sb 5p. A shell may have gaps between its marks, so its centre is a mean and needn't be a level. Weight in a distant band can pull a mark far out, and the centre too.", "Densities of states are of both spins, and are converged to about 5%, except beside narrow peaks and in dips. Those at the Fermi level are averaged over about 0.1 eV, so beside a steep edge they take in its tail.", "The rest of the states lies in shells that aren't named, such as most elements' outer s, or in no orbital, as between the atoms. Most metals' empty p shells aren't projected on, so their neighbours' counts and shares take in part of that weight.", "These states are calculated without spin–orbit coupling, which would split Sb 5p."], "values": {"filled_shells": {"Ti 3d": {"electrons_per_atom": 2.9, "centre_eV": -2.83, "lower_mark_eV": -5.8, "upper_mark_eV": -0.9}, "Ni 3d": {"electrons_per_atom": 8.8, "centre_eV": -3.34, "lower_mark_eV": -4.6, "upper_mark_eV": -2.2}, "Ge 4s": {"electrons_per_atom": 1.5, "centre_eV": -9.88, "lower_mark_eV": -10.4, "upper_mark_eV": -6.7}, "Ge 4p": {"electrons_per_atom": 3.3, "centre_eV": -3.86, "lower_mark_eV": -6.1, "upper_mark_eV": -1.9}, "Sb 5s": {"electrons_per_atom": 1.5, "centre_eV": -11.36, "lower_mark_eV": -12.2, "upper_mark_eV": -7.6}, "Sb 5p": {"electrons_per_atom": 3.8, "centre_eV": -4.75, "lower_mark_eV": -6.5, "upper_mark_eV": -2.1}}, "states_at_the_fermi_level_per_eV_per_atom": 0.55, "mean_states_per_eV_per_atom_in_ranges_from_the_fermi_level": {"−1.5 to 0 eV": 0.14, "−0.3 to 0 eV": 0.41, "0 to 0.3 eV": 0.87, "0 to 1.5 eV": 1.4}, "shares_at_the_fermi_level_percent": {"Ti 3d": 62, "Ni 3d": 25, "Ge 4p": 5, "Sb 5p": 4, "the rest": 4}, "states_at_the_fermi_level_per_eV_per_atom_of_its_element": {"Ti 3d": 1.02, "Ni 3d": 0.41, "Ge 4s": 0.007, "Ge 4p": 0.16, "Sb 5s": 0.009, "Sb 5p": 0.14}}, "structure": {"cell": {"a": 5.778, "c": 11.509}, "sites": [["Ti", "8c", 0, 0, 0.2444], ["Ni", "8d", 0.2396, 0.25, 0.125], ["Ge", "4a", 0, 0, 0], ["Sb", "4b", 0, 0, 0.5]], "relaxed_in": "r²SCAN", "starting_structure": "a guess, made by putting other elements into another crystal's structure, and relaxing or resizing it with learned potentials"}, "ground_state": {"method": "r²SCAN", "program": "our DFT code", "energy_above_hull_meV_per_atom": 39, "magnetic_order": "none"}, "notes_on_the_results": {"notes": ["Within 1.5 eV of the Fermi level the density of states, per eV and atom and averaged over about 0.1 eV, is highest (2.31) at +0.55 eV. It stays above half of that from +0.23 to +0.78 eV. Unaveraged, it is under 0.002, as in a gap or a very light band, from about −1.23 to −0.58 eV."]}, "run_times": {"this_property": ["Our DFT code, r²SCAN single point with density of states (12 atoms, 7×7×7 k-mesh, 13×13×13 k-mesh for the density of states): 50 s on 16 vCPUs (AMD EPYC)."]}}